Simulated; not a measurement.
{"formula": "SrB2O4", "space_group": "P2_1/c", "property": "lattice thermal conductivity", "of": {"temperature_K": 600}, "method": {"name": "the phonons' Boltzmann equation with three-phonon, four-phonon and isotope scattering, and wave-like tunnelling between branches, on forces from r²SCAN", "program": "The DFT code, phono3py 4.13 and FourPhonon 1.3, with our own scripts for the force constants", "known_error": "In our test of r²SCAN near 300 K on 44 crystals that are bonded in three dimensions, it lay typically 13% above single crystals' measured values and 50% above polycrystals', and one in ten was off by a factor of 2."}, "notes": ["The crystal is taken as perfectly ordered, and any mixing of its elements on one kind of site, as in a solid solution, would usually lower the conductivity, and greatly if their masses differ widely.", "The conductivity is a mean over directions, for the perfect lattice as it is at 0 K, whether or not that survives to this temperature.", "The force constants were fitted to the forces in 70 randomly displaced supercells, with Born charges found by perturbation theory with r²SCAN.", "The strongest bonds set the cubic forces' share, which says little of a loosely held atom.", "The carriers' medians are weighted by the heat that each mode carries, and that of the free path needn't be the product of the other two. These medians follow whichever modes still carry the heat, so more scattering can raise them.", "The carriers' speed along a direction is only its part that way, and the figures that name no direction are of the mean.", "Branches are counted from the lowest at each wavevector.", "The phonons' mesh has 189 wavevectors, and a listed mode's share of the heat is that of all its equivalent wavevectors together. The modes nearest Γ also stand for the longer waves that the mesh misses, so their shares, and those of the lowest frequencies, depend on the mesh.", "Tunnelling between branches is in the conductivity, and is left out of the shares of the heat and of the medians.", "An element's sites are numbered in the order in which the structure lists them.", "Wavevectors q are in the reciprocal axes of the conventional cell.", "The remaining notes are on the crystal's structure and ground state.", "The gap in r²SCAN is typically 20 to 30% too narrow, by our tests."], "structure": {"cell": {"a": 5.369, "b": 11.353, "c": 4.893, "beta": 108.97}, "sites": [["Sr", "4e", 0.1872, 0.1037, 0.3277], ["B", "4e", 0.2711, 0.7289, 0.8001], ["B", "4e", 0.4623, 0.5846, 0.5508], ["O", "4e", 0.1106, 0.7377, 0.9951], ["O", "4e", 0.2908, 0.0108, 0.8607], ["O", "4e", 0.3668, 0.6084, 0.7917], ["O", "4e", 0.4983, 0.69, 0.4071]], "relaxed_in": "r²SCAN", "starting_structure": "a guess, made by putting other elements into another crystal's structure, and relaxing or resizing it with learned potentials"}, "values": {"conductivity_W_per_m_K": 4.4, "conductivity_by_axis_W_per_m_K": {"a": 3.1, "b": 4.6, "c": 6.0}, "principal_conductivities_W_per_m_K": [2.4, 4.6, 6.0], "isotopically_pure_conductivity_W_per_m_K": 4.4, "conductivity_in_100_nm_grains_W_per_m_K": 3.7, "conductivity_by_axis_within_one_100_nm_grain_W_per_m_K": {"a": 2.5, "b": 4.2, "c": 4.9}, "frequency_below_which_heat_is_carried_in_100_nm_grains_cm-1": {"50%": 109, "90%": 645}, "percent_of_heat_by_the_lowest_three_branches_in_100_nm_grains": 40, "lattice_thermal_diffusivity_mm2_per_s": 1.3, "isochoric_heat_capacity_MJ_per_m3_K": 3.4, "heat_carriers": {"median_free_path_nm": 9.9, "median_speed_km_per_s": 3.1, "median_lifetime_ps": 3.8, "percent_of_heat_capacity_that_carries_half_the_heat": 1.1}, "heat_carriers_along_the_best_direction": {"median_speed_km_per_s": 2.6, "median_lifetime_ps": 3.9, "percent_of_heat_capacity_that_carries_half_the_heat": 0.78}, "heat_carriers_along_the_worst_direction": {"median_speed_km_per_s": 2.1, "median_lifetime_ps": 6.5, "percent_of_heat_capacity_that_carries_half_the_heat": 0.29}, "frequency_below_which_heat_is_carried_cm-1": {"50%": 91, "90%": 594}, "percent_of_heat_by_frequency_cm-1": {"0 to 100": 55, "100 to 200": 17, "200 to 300": 6, "300 to 400": 6, "400 to 500": 4, "500 to 600": 3, "600 to 700": 6, "over 700": 4}, "percent_of_heat_by_branch": {"1": 17, "2": 18, "3": 14, "4": 4, "5": 4, "6": 3, "7 to 84": 39}, "modes_that_carry_the_most_heat": [{"branch": 3, "at": "q = (0, 0, 1/9)", "equivalent_wavevectors": 2, "frequency_cm-1": 61, "speed_km_per_s": 7.0, "lifetime_ps": 15, "percent_of_heat": 4.8}, {"branch": 2, "at": "q = (0, 0, 1/9)", "equivalent_wavevectors": 2, "frequency_cm-1": 38, "speed_km_per_s": 4.8, "lifetime_ps": 22, "percent_of_heat": 3.4}, {"branch": 3, "at": "q = (1/7, 0, −1/9)", "equivalent_wavevectors": 2, "frequency_cm-1": 74, "speed_km_per_s": 6.8, "lifetime_ps": 8.6, "percent_of_heat": 3.1}, {"branch": 3, "at": "q = (1/7, 0, 0)", "equivalent_wavevectors": 2, "frequency_cm-1": 58, "speed_km_per_s": 5.9, "lifetime_ps": 8.7, "percent_of_heat": 2.4}, {"branch": 2, "at": "q = (0, 1/3, 0)", "equivalent_wavevectors": 2, "frequency_cm-1": 51, "speed_km_per_s": 4.8, "lifetime_ps": 10, "percent_of_heat": 2.3}, {"branch": 2, "at": "q = (1/7, 1/3, 0)", "equivalent_wavevectors": 4, "frequency_cm-1": 58, "speed_km_per_s": 4.2, "lifetime_ps": 8.4, "percent_of_heat": 2.2}, {"branch": 1, "at": "q = (0, 0, 1/9)", "equivalent_wavevectors": 2, "frequency_cm-1": 30, "speed_km_per_s": 3.8, "lifetime_ps": 20, "percent_of_heat": 1.9}, {"branch": 1, "at": "q = (1/7, 0, 0)", "equivalent_wavevectors": 2, "frequency_cm-1": 33, "speed_km_per_s": 3.4, "lifetime_ps": 19, "percent_of_heat": 1.8}], "heat_capacity_weighted_anharmonic_linewidth_percent_of_frequency": 2.3, "cubic_forces_at_classical_thermal_displacements_percent_of_harmonic": 15, "four_phonon_percent_of_heat_carrying_phonons_scattering": 9, "tunnelling_percent_of_conductivity": 18}, "ground_state": {"method": "r²SCAN", "program": "dft", "energy_above_hull_meV_per_atom": 0, "magnetic_order": "none"}, "notes_on_the_results": {"notes": ["The direction of the lowest principal value lies 6° from the normal to b and c.", "The conductivity would be 9% higher without four-phonon scattering, and unchanged in the relaxation-time approximation.", "Our own correction for the longest sound waves, which phono3py's mesh samples poorly, gives 12% of the conductivity.", "The grains' walls are taken to scatter every phonon. The conductivity in grains includes 0.79 W/(m K) of tunnelling, which was calculated again with the walls' scattering added to the modes' widths. The values by axis within one grain include tunnelling.", "Tunnelling isn't calculated again for the mean values without four-phonon scattering and with one isotope of each element, but is held at 0.78 W/(m K).", "By the fitted force constants, the lowest optical mode at Γ is 88 cm⁻¹, with 54% of its kinetic energy on Sr, 35% on O (12% on O4 and 11% on O1) and 11% on B; and the lowest mode of the waves that double the cell, at q = (0, 1/2, 0), is 50 cm⁻¹, with 53% of its kinetic energy on Sr, 35% on O and 11% on B. A mode can be low because its atoms are heavy, so these shares needn't show which atom is held most loosely.", "A separate calculation of its harmonic spectrum, by frozen waves, found no imaginary mode at its own wavevectors."]}, "run_times": {"this_property": ["Drawing of randomly displaced supercells: 3 s on 4 vCPUs (Intel Xeon).", "r²SCAN single point, 70 runs: from 6 s (112 atoms, 2 k-points) to 26 s (140 atoms, 2×2×2 k-mesh) on 16 vCPUs, summing to 14 min.", "r²SCAN single point, 4 runs (84 atoms, 2 k-points): 10 to 13 s each on 4 vCPUs (AMD EPYC), summing to 44 s.", "r²SCAN DFPT permittivity and Born charges with their ground state (28 atoms, 40 k-points, further k-points of its own for the field's response): 10 s on 16 vCPUs (AMD EPYC).", "phono3py and FourPhonon, phonon Boltzmann transport with three-phonon scattering and randomly sampled four-phonon processes, after a fit of force constants to given forces (28 atoms, 189 three-phonon q-points): 8.4 min on 16 vCPUs (AMD EPYC).", "Together these used 6.1 vCPU-hours."]}}